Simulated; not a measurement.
{"material": "Fm-3m TbN(100) on P3₁21 AlAsO₄(01-12)", "family": "junctions of semiconductors and insulators", "design": {"substrate": "AlAsO4", "film": "TbN", "fit": 1}, "method": "One abrupt interface between two stoichiometric slabs in vacuum, at 0 K, with the film strained to the substrate. Indices are on the axes of each space group's standard setting. Each crystal was relaxed beforehand in r²SCAN+rVV10 in VASP. The learned potential PET-MAD ranked its faces and endings, and with D3 chose the arrangement, and but for magnetic metals and some other magnets set the film's thinning and inner displacements and each slab's far face, which DFT holds as they are. r²SCAN+rVV10 in our DFT code (PAW, 480 eV, dipole correction) relaxed up to 6 Å on each side of the interface, and the same atoms of each slab alone, for up to three pairs of endings. The values are those of the pair with the highest work of separation less the cost of its two cuts, which is the potential's less what the bare slabs gain in DFT. That pair's bare substrate is then looked up in a table, made once beforehand, of the slabs that this library's calculations relaxed for the same cut of that face. The lowest in the same cell and on the same k-mesh is taken, unless one on another mesh, or in a smaller cell that tiles this one, is clearly lower. Any with more paired anions is passed over. The table's slab is run as it stands, in this cell and on this k-mesh, and here it's 0.44 J/m² lower than the search's own. So the work of separation, the substrate's bare levels and the dipole are that slab's. The bare film is the search's own, and may not be its lowest. The field that carries the joined cell's band edges to the interface is still fitted with the search's own slab. Band edges are those of the unstrained bulk crystals in HSE06, plus any spin–orbit shift, lined up by the atoms' potentials in each slab's middle, and followed to the interface along any field there. The spin–orbit shifts of AlAsO₄ and TbN are from r²SCAN in VASP.", "check_against_measurements": {"summary": "The valence offsets were compared with published measurements on 103 pairs, whatever face was measured, and the conduction offsets on 40, many of them derived from measured gaps. They were 0.91 and 0.93 eV off (root mean square). Half of the valence offsets were within 0.38 eV, but 19 missed by over 1 eV, and the worst by 3.9 eV. Sorted afterwards, those with a face that is said to be made neutral by a partly filled plane, or with a warning of a field, did no better than predicting no change, and those with a gap of over 6 eV were about 1.2 eV off. The work and the dipole are unchecked. About a fifth of the library was added after this comparison: most of its magnets, ordered alloys and semimetals, every crystal of over 24 atoms, and those with Pr, Nd or a noble gas.", "properties": {"valence offset": {"bar": "missed, with a mean error in a change of 0.92 eV, against a bar of 0.35 and 1.76 for predicting no change", "least_change_taken_as_resolved": "0.95 eV"}, "conduction offset": {"bar": "missed, with a mean error in a change of 0.70 eV, against a bar of 0.35 and 1.42 for predicting no change", "least_change_taken_as_resolved": "0.95 eV"}}}, "known_limit": "Where our DFT code holds a lanthanide's 4f shell in the core, it uses pslibrary's PAW files with an added f projector. That projector was set by agreement with VASP, so a repeat in VASP isn't wholly independent. Our DFT code often warns that a k-mesh, which is shifted off Γ, lacks the crystal's symmetry. For 107 bulk crystals with that warning, the HSE06 gaps were within 0.1 eV of VASP's. Its effect on the slabs is untested.", "warnings": ["The 4f electrons of Tb are held in the core, as for a trivalent atom, by pslibrary's PAW files with an added f projector that was set by agreement with VASP.", "Nothing tests how far the two crystals would react in time, or whether this interface could be grown. Other faces, endings or oxygen contents can give very different values."], "caution": "Some of these results are doubtful; see the notes after them.", "substrate": {"formula": "AlAsO4", "space_group": "P3_121", "lattice_lengths_A": [4.959, 4.959, 11.207], "face": "(01-12)", "cells_in_the_ending": 1, "outer_planes_before_relaxing": "O₂, AlAsO₂ at 0.9 Å, AlAsO₄ at 1.4 Å, AlAsO₂ at 1.8 Å", "on_the_relaxed_bare_face": "each element's outermost atom lies at a depth of 0.0 Å for O, 1.1 Å for As and 1.1 Å for Al", "hse06_gap_eV": 6.23, "r2scan_rvv10_gap_without_spin_orbit_coupling_eV": 4.91, "spin_orbit_coupling_included": true, "bare_ionisation_energy_eV": 9.4, "bare_electron_affinity_eV": 3.17}, "film": {"formula": "TbN", "space_group": "Fm-3m", "lattice_lengths_A": [4.916, 4.916, 4.916], "face": "(100)", "cells_in_the_ending": 1, "outer_planes_before_relaxing": "TbN, TbN at 2.5 Å", "on_the_relaxed_bare_face": "each element's outermost atom lies at a depth of 0.0 Å for Tb and 0.1 Å for N", "note": "The lattice lengths are the unstrained crystal's, and the bare levels the strained film's.", "hse06_gap_eV": 0.73, "r2scan_rvv10_gap_without_spin_orbit_coupling_eV": 0.28, "spin_orbit_coupling_included": true, "bare_ionisation_energy_eV": 3.54, "bare_electron_affinity_eV": 2.81}, "fit": "6 cells of TbN(100) on 1 of AlAsO₄(01-12), with [001] along [2-1-10], in 70.0 Å² and 216 atoms; the film is strained by +0.9% and −4.2% in the plane and +1.1% along its normal", "values": {"valence_offset_eV": 3.69, "conduction_offset_eV": -1.82, "work_of_separation_J_per_m2": 1.24, "shortest_distance_across_A": 1.87, "interface_dipole_eV": -2.18, "alignment": "straddling (type I), with the lower conduction edge in TbN and the higher valence edge in TbN"}, "standard_errors": {}, "definitions": {"valence_offset_eV": "The film's valence edge less the substrate's.", "conduction_offset_eV": "The film's conduction edge less the substrate's.", "work_of_separation_J_per_m2": "The energy to part the interface into two relaxed slabs, with the film still strained.", "shortest_distance_across_A": "The shortest distance between an atom of the substrate and one of the film.", "interface_dipole_eV": "How far joining raises the film's levels against the substrate's, from where a common vacuum level puts them."}, "search": ["the learned potential PET-MAD, with D3's dispersion, relaxed 32 placings, and has a work of separation of 1.94 J/m² for this one, against its own bare slabs", "AlAsO₄ ends, before relaxing and in one cell of its face, in O₂, AlAsO₂ at 0.9 Å, AlAsO₄ at 1.4 Å, AlAsO₂ at 1.8 Å", "TbN ends, before relaxing and in one cell of its face, in TbN, TbN at 2.5 Å", "the potential has no spin, and was given Y in place of Tb"], "other_endings": [], "bonding": "shortest distance across 1.87 Å (N–Al, the film's atom first); contacts within 1.17 times their covalent radii and 0.7 Å of both atoms' shortest: N–Al 1.4 per nm² at 1.87 Å, Tb–O 12.9 per nm² at 2.29–2.88 Å, Tb–As 1.4 per nm² at 3.20 Å", "structure": {"cell_A": [[4.959, 0.0, 0.0], [0.0, 14.119, 0.0], [0.0, 0.0, 56.0]], "symbols": "O O O O Al As O O Al As O O As Al O O O O O O O O Al As O O Al As O O As Al O O O O O O O O Al As O O Al As O O As Al O O O O O O O O Al As O O Al As O O As Al O O O O O O O O Al As O O Al As O O As Al O O O O O O O O Al As O O Al As O O As Al O O O O Tb N Tb N Tb N Tb N Tb N Tb N Tb N Tb N Tb N Tb N Tb N Tb N Tb N Tb N Tb N Tb N Tb N Tb N Tb N Tb N Tb N Tb N Tb N Tb N Tb N Tb N Tb N Tb N Tb N Tb N Tb N Tb N Tb N Tb N Tb N Tb N Tb N Tb N Tb N Tb N Tb N Tb N Tb N Tb N Tb N Tb N Tb N Tb N Tb N Tb N Tb N Tb N Tb N Tb N", "substrate_atoms": 108, "positions_from_the_learned_potential_A": [[2.09, 3.02, 7.83], [3.46, 9.32, 7.37], [4.76, 0.7, 8.27], [1.51, 7.55, 8.28], [1.63, 11.78, 9.55], [3.17, 4.16, 8.67], [4.28, 5.43, 8.26], [2.53, 13.11, 8.82], [0.73, 2.21, 8.75], [2.61, 8.8, 8.64], [1.95, 4.91, 9.53], [0.01, 12.18, 9.13], [4.09, 13.6, 9.22], [0.78, 6.21, 9.12], [1.78, 10.09, 9.46], [4.28, 3.1, 9.37], [3.57, 8.3, 9.99], [1.46, 1.61, 10.22], [3.97, 13.97, 10.88], [0.97, 6.86, 10.77], [1.8, 12.07, 11.52], [4.24, 5.04, 11.69], [3.61, 8.93, 11.6], [1.12, 1.99, 11.82], [1.93, 3.4, 12.2], [4.55, 10.47, 11.93], [2.82, 13.52, 12.12], [0.22, 6.35, 12.16], [4.49, 2.2, 12.26], [2.07, 9.42, 12.32], [1.11, 10.76, 12.54], [3.6, 3.69, 12.55], [4.24, 7.65, 12.62], [1.72, 0.65, 12.64], [1.24, 5.97, 13.46], [3.72, 13.05, 13.53], [1.24, 11.16, 14.18], [3.72, 4.12, 14.25], [4.2, 9.44, 15.07], [1.76, 2.45, 15.09], [1.12, 6.4, 15.15], [3.59, 13.46, 15.16], [4.44, 0.77, 15.46], [2.0, 7.89, 15.48], [0.24, 10.8, 15.56], [2.73, 3.74, 15.56], [2.0, 13.72, 15.63], [4.44, 6.72, 15.66], [3.59, 8.15, 15.95], [1.12, 1.08, 15.96], [1.76, 5.04, 16.03], [4.2, 12.16, 16.04], [3.72, 3.36, 16.87], [1.24, 10.44, 16.94], [3.72, 8.55, 17.58], [1.24, 1.51, 17.66], [1.72, 6.83, 18.48], [4.24, 13.95, 18.5], [3.6, 3.79, 18.56], [1.11, 10.84, 18.57], [1.96, 12.27, 18.87], [4.48, 5.27, 18.89], [2.72, 8.19, 18.97], [0.25, 1.13, 18.97], [4.48, 11.1, 19.04], [1.96, 4.1, 19.07], [1.11, 5.53, 19.36], [3.6, 12.59, 19.37], [4.24, 2.42, 19.44], [1.72, 9.55, 19.45], [1.24, 0.75, 20.27], [3.72, 7.83, 20.35], [1.24, 5.94, 20.99], [3.72, 13.02, 21.07], [4.18, 4.33, 21.66], [1.71, 11.42, 21.96], [1.15, 1.27, 21.94], [3.54, 8.28, 21.94], [4.35, 9.72, 22.2], [2.01, 2.77, 22.2], [0.17, 5.65, 22.33], [2.72, 12.7, 22.39], [1.95, 8.52, 22.39], [4.46, 1.62, 22.43], [3.61, 3.06, 22.59], [1.04, 9.99, 22.69], [1.81, 14.03, 22.81], [4.19, 7.04, 22.88], [3.56, 12.29, 23.8], [1.1, 5.26, 23.79], [3.81, 3.71, 24.13], [0.98, 10.19, 24.42], [2.22, 1.76, 25.1], [4.28, 8.87, 26.27], [3.92, 12.93, 25.4], [1.29, 5.72, 25.37], [2.24, 7.11, 25.4], [0.26, 14.06, 25.21], [3.19, 3.11, 25.63], [0.44, 10.11, 25.97], [4.89, 6.12, 26.31], [2.66, 13.58, 26.47], [1.37, 0.76, 26.23], [3.54, 7.28, 26.56], [4.56, 11.55, 26.39], [2.11, 4.5, 26.22], [1.75, 10.17, 26.98], [4.23, 3.07, 26.98], [2.98, 9.28, 48.63], [0.49, 9.29, 48.59], [0.5, 9.29, 46.23], [2.97, 9.29, 46.25], [2.98, 9.29, 43.77], [0.5, 9.29, 43.77], [0.5, 9.29, 41.28], [0.5, 6.93, 41.28], [2.98, 9.29, 38.8], [0.5, 9.29, 38.8], [0.5, 9.29, 36.32], [0.5, 11.64, 36.32], [2.98, 9.29, 33.83], [0.5, 9.29, 33.83], [0.5, 9.3, 31.35], [2.96, 9.24, 31.41], [3.0, 9.41, 28.79], [0.36, 9.23, 29.15], [2.98, 13.99, 48.63], [0.49, 13.99, 48.59], [0.5, 13.99, 46.23], [2.97, 13.99, 46.25], [2.98, 13.99, 43.77], [0.5, 13.99, 43.77], [0.5, 13.99, 41.28], [0.5, 11.64, 41.28], [2.98, 13.99, 38.8], [0.5, 13.99, 38.8], [0.5, 13.99, 36.32], [0.5, 2.23, 36.32], [2.98, 13.99, 33.83], [0.5, 13.99, 33.83], [0.49, 14.0, 31.32], [2.96, 14.0, 31.45], [2.97, 13.97, 28.81], [0.39, 13.94, 29.03], [0.5, 11.64, 48.63], [2.97, 11.64, 48.59], [2.98, 11.64, 46.23], [0.49, 11.64, 46.25], [0.5, 11.64, 43.77], [2.98, 11.64, 43.77], [2.98, 11.64, 41.28], [2.98, 9.29, 41.28], [0.5, 11.64, 38.8], [2.98, 11.64, 38.8], [2.98, 11.64, 36.32], [2.98, 13.99, 36.32], [0.5, 11.64, 33.83], [2.98, 11.64, 33.83], [2.98, 11.66, 31.37], [0.5, 11.64, 31.45], [0.53, 11.64, 28.78], [2.96, 11.67, 29.14], [2.98, 4.58, 48.63], [0.49, 4.58, 48.59], [0.5, 4.58, 46.23], [2.97, 4.58, 46.25], [2.98, 4.58, 43.77], [0.5, 4.58, 43.77], [0.5, 4.58, 41.28], [0.5, 2.23, 41.28], [2.98, 4.58, 38.8], [0.5, 4.58, 38.8], [0.5, 4.58, 36.32], [0.5, 6.93, 36.32], [2.98, 4.58, 33.83], [0.5, 4.58, 33.83], [0.52, 4.56, 31.31], [3.0, 4.63, 31.46], [3.09, 4.42, 28.51], [0.52, 4.64, 29.08], [0.5, 2.22, 48.63], [2.97, 2.23, 48.59], [2.98, 2.23, 46.23], [0.49, 2.23, 46.25], [0.5, 2.23, 43.77], [2.98, 2.23, 43.77], [2.98, 2.23, 41.28], [2.98, 13.99, 41.28], [0.5, 2.23, 38.8], [2.98, 2.23, 38.8], [2.98, 2.23, 36.32], [2.98, 4.58, 36.32], [0.5, 2.23, 33.83], [2.98, 2.23, 33.83], [2.97, 2.23, 31.33], [0.46, 2.23, 31.44], [0.45, 2.24, 28.72], [2.79, 2.19, 29.11], [0.5, 6.93, 48.63], [2.97, 6.93, 48.59], [2.98, 6.93, 46.23], [0.49, 6.94, 46.25], [0.5, 6.93, 43.77], [2.98, 6.93, 43.77], [2.98, 6.93, 41.28], [2.98, 4.58, 41.28], [0.5, 6.93, 38.8], [2.98, 6.93, 38.8], [2.98, 6.93, 36.32], [2.98, 9.29, 36.32], [0.5, 6.93, 33.83], [2.98, 6.93, 33.83], [3.01, 6.92, 31.37], [0.54, 6.93, 31.34], [0.58, 6.91, 28.83], [3.05, 7.0, 28.34]], "relaxed_positions_A": [[2.09, 3.02, 7.83], [3.46, 9.32, 7.37], [4.76, 0.7, 8.27], [1.51, 7.55, 8.28], [1.63, 11.78, 9.55], [3.17, 4.16, 8.67], [4.28, 5.43, 8.26], [2.53, 13.11, 8.82], [0.73, 2.21, 8.75], [2.61, 8.8, 8.64], [1.95, 4.91, 9.53], [0.01, 12.18, 9.13], [4.09, 13.6, 9.22], [0.78, 6.21, 9.12], [1.78, 10.09, 9.46], [4.28, 3.1, 9.37], [3.57, 8.3, 9.99], [1.46, 1.61, 10.22], [3.97, 13.97, 10.88], [0.97, 6.86, 10.77], [1.8, 12.07, 11.52], [4.24, 5.04, 11.69], [3.61, 8.93, 11.6], [1.12, 1.99, 11.82], [1.93, 3.4, 12.2], [4.55, 10.47, 11.93], [2.82, 13.52, 12.12], [0.22, 6.35, 12.16], [4.49, 2.2, 12.26], [2.07, 9.42, 12.32], [1.11, 10.76, 12.54], [3.6, 3.69, 12.55], [4.24, 7.65, 12.62], [1.72, 0.65, 12.64], [1.24, 5.97, 13.46], [3.72, 13.05, 13.53], [1.24, 11.16, 14.18], [3.72, 4.12, 14.25], [4.2, 9.44, 15.07], [1.76, 2.45, 15.09], [1.12, 6.4, 15.15], [3.59, 13.46, 15.16], [4.44, 0.77, 15.46], [2.0, 7.89, 15.48], [0.24, 10.8, 15.56], [2.73, 3.74, 15.56], [2.0, 13.72, 15.63], [4.44, 6.72, 15.66], [3.59, 8.15, 15.95], [1.12, 1.08, 15.96], [1.76, 5.04, 16.03], [4.2, 12.16, 16.04], [3.72, 3.36, 16.87], [1.24, 10.44, 16.94], [3.72, 8.55, 17.58], [1.24, 1.51, 17.66], [1.72, 6.83, 18.48], [4.24, 13.95, 18.5], [3.6, 3.79, 18.56], [1.11, 10.84, 18.57], [1.96, 12.27, 18.87], [4.48, 5.27, 18.89], [2.72, 8.19, 18.97], [0.25, 1.13, 18.97], [4.48, 11.1, 19.04], [1.96, 4.1, 19.07], [1.11, 5.53, 19.36], [3.6, 12.59, 19.37], [4.24, 2.42, 19.44], [1.72, 9.55, 19.45], [1.24, 0.75, 20.27], [3.72, 7.83, 20.35], [1.24, 5.94, 20.99], [3.72, 13.02, 21.07], [4.19, 4.33, 21.65], [1.72, 11.42, 21.96], [1.14, 1.26, 21.95], [3.55, 8.28, 21.94], [4.36, 9.73, 22.17], [2.02, 2.77, 22.17], [0.17, 5.65, 22.34], [2.73, 12.69, 22.4], [1.95, 8.53, 22.38], [4.45, 1.62, 22.42], [3.61, 3.06, 22.58], [1.04, 10.0, 22.7], [1.81, 14.02, 22.8], [4.19, 7.04, 22.87], [3.57, 12.29, 23.79], [1.11, 5.27, 23.78], [3.82, 3.71, 24.12], [0.96, 10.18, 24.42], [2.21, 1.76, 25.06], [4.29, 8.86, 26.29], [3.93, 12.92, 25.4], [1.29, 5.73, 25.37], [2.24, 7.12, 25.42], [0.26, 14.06, 25.2], [3.16, 3.12, 25.61], [0.44, 10.11, 25.98], [4.87, 6.1, 26.29], [2.66, 13.59, 26.45], [1.39, 0.76, 26.21], [3.54, 7.28, 26.58], [4.56, 11.54, 26.39], [2.1, 4.5, 26.21], [1.76, 10.17, 26.97], [4.2, 3.06, 26.96], [2.99, 9.28, 48.68], [0.51, 9.29, 48.63], [0.52, 9.29, 46.28], [2.99, 9.29, 46.29], [2.99, 9.29, 43.82], [0.51, 9.29, 43.82], [0.51, 9.29, 41.33], [0.51, 6.93, 41.33], [2.99, 9.29, 38.85], [0.51, 9.29, 38.85], [0.51, 9.29, 36.36], [0.51, 11.64, 36.36], [2.99, 9.29, 33.88], [0.51, 9.29, 33.88], [0.52, 9.3, 31.38], [2.97, 9.25, 31.42], [3.0, 9.43, 28.81], [0.38, 9.26, 29.15], [2.99, 13.99, 48.68], [0.51, 13.99, 48.63], [0.52, 13.99, 46.28], [2.99, 13.99, 46.29], [2.99, 13.99, 43.82], [0.51, 13.99, 43.82], [0.51, 13.99, 41.33], [0.51, 11.64, 41.33], [2.99, 13.99, 38.85], [0.51, 13.99, 38.85], [0.51, 13.99, 36.36], [0.51, 2.23, 36.36], [2.99, 13.99, 33.88], [0.51, 13.99, 33.88], [0.51, 14.01, 31.36], [2.97, 14.0, 31.46], [3.0, 13.97, 28.82], [0.39, 13.95, 29.04], [0.51, 11.64, 48.68], [2.99, 11.64, 48.63], [3.0, 11.64, 46.28], [0.51, 11.64, 46.29], [0.51, 11.64, 43.82], [2.99, 11.64, 43.82], [2.99, 11.64, 41.33], [2.99, 9.29, 41.33], [0.51, 11.64, 38.85], [2.99, 11.64, 38.85], [2.99, 11.64, 36.36], [2.99, 13.99, 36.36], [0.51, 11.64, 33.88], [2.99, 11.64, 33.88], [3.0, 11.66, 31.4], [0.51, 11.65, 31.46], [0.56, 11.64, 28.79], [2.94, 11.68, 29.16], [2.99, 4.58, 48.68], [0.51, 4.58, 48.63], [0.52, 4.58, 46.28], [2.99, 4.58, 46.29], [2.99, 4.58, 43.82], [0.51, 4.58, 43.82], [0.51, 4.58, 41.33], [0.51, 2.23, 41.33], [2.99, 4.58, 38.85], [0.51, 4.58, 38.85], [0.51, 4.58, 36.36], [0.51, 6.93, 36.36], [2.99, 4.58, 33.88], [0.51, 4.58, 33.88], [0.53, 4.55, 31.33], [3.01, 4.62, 31.49], [3.13, 4.43, 28.49], [0.49, 4.63, 29.08], [0.51, 2.22, 48.68], [2.99, 2.23, 48.63], [3.0, 2.23, 46.28], [0.51, 2.23, 46.29], [0.51, 2.23, 43.82], [2.99, 2.23, 43.82], [2.99, 2.23, 41.33], [2.99, 13.99, 41.33], [0.51, 2.23, 38.85], [2.99, 2.23, 38.85], [2.99, 2.23, 36.36], [2.99, 4.58, 36.36], [0.51, 2.23, 33.88], [2.99, 2.23, 33.88], [2.98, 2.24, 31.36], [0.47, 2.23, 31.46], [0.47, 2.22, 28.71], [2.8, 2.19, 29.12], [0.51, 6.93, 48.68], [2.99, 6.93, 48.63], [3.0, 6.93, 46.28], [0.51, 6.94, 46.29], [0.51, 6.93, 43.82], [2.99, 6.93, 43.82], [2.99, 6.93, 41.33], [2.99, 4.58, 41.33], [0.51, 6.93, 38.85], [2.99, 6.93, 38.85], [2.99, 6.93, 36.36], [2.99, 9.29, 36.36], [0.51, 6.93, 33.88], [2.99, 6.93, 33.88], [3.02, 6.91, 31.4], [0.55, 6.92, 31.32], [0.6, 6.92, 28.86], [3.06, 6.99, 28.36]], "largest_force_eV_per_A": 0.043}, "notes_on_the_results": {"warnings": ["Alone, the slab of AlAsO₄ has states deep in its gap, as a face that isn't fully reconstructed does. Its bare levels, the dipole and the work may therefore be far from a real surface's, and so may the line-up where the crystals hardly bond.", "The slab of TbN carries a field, by which its levels are put 0.13 eV higher at the interface than in its middle. The values are less sure for that.", "The joined cell has next to no gap in r²SCAN, so the offsets depend on how the states there are filled.", "Alone, the slab of AlAsO₄ has rearranged, moving an atom of O by 2.1 Å. Its bare levels are that slab's, and the work is measured against it.", "The method joins the film to the table's slab again only where under 0.5 J/m² of work is left, so this joined cell is the search's own, and may not be the lowest. A lower one would have a higher work, and could have another line-up and dipole.", "The comparison with measurements had each search's own bare slabs and joined cell, so it doesn't test a work that is found this way."]}, "run_times": ["structure search with the learned potential PET-MAD and D3 (216 atoms): 565 s on 16 vCPUs (AMD EPYC).", "r²SCAN+rVV10 potentials and edges of a bulk crystal in our DFT code, 2 runs (2 to 18 atoms): 4 to 13 s each on 16 vCPUs (AMD EPYC, Intel Xeon).", "HSE06 band edges of a bulk crystal in our DFT code (18 atoms): 14 s on 16 vCPUs (AMD EPYC).", "HSE06 band edges of a bulk crystal in our DFT code (2 atoms): 8 s on 16 vCPUs (AMD EPYC).", "r²SCAN+rVV10 relaxation of a slab in our DFT code, 3 runs (108 to 216 atoms): 143 to 1,409 s each on 16 vCPUs (AMD EPYC, Intel Xeon).", "r²SCAN+rVV10 single point of a slab in our DFT code, 3 runs (108 to 216 atoms): 46 to 615 s each on 16 vCPUs (AMD EPYC, Intel Xeon).", "r²SCAN+rVV10 single point of the table's slab in our DFT code (108 atoms): 203 s on 16 vCPUs (Intel Xeon).", "HSE06 band edges of AlAsO₄, at listed points and over the zone, in our DFT code (18 atoms): 19 s on 16 vCPUs (AMD EPYC).", "HSE06 band edges of TbN, at listed points and over the zone, in our DFT code (2 atoms): 10 s on 16 vCPUs (AMD EPYC)."]}